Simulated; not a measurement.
{"formula": "InZr2(PO4)3", "space_group": "R-3c", "property": "infrared spectrum", "method": {"name": "r²SCAN, from the harmonic vibrations at Γ and the Born charges", "program": "dft", "known_error": "In our tests of r²SCAN on 200 measured infrared and Raman lines of 41 crystals, half of the frequencies were within 1.6% and nine in ten within 7%, soft ones worst, but no intensity was compared with a measurement."}, "notes": ["By symmetry, the optical modes are 8A1g + 17Eg, seen in Raman spectra alone; 9A2u + 18Eu, seen in infrared spectra alone; and 9A1u + 9A2g, seen in neither.", "Only a few kinds of bond are examined in naming a mode's motion, so it may also stretch others.", "The lines are at their harmonic, transverse frequencies. Stability away from Γ wasn't calculated. Intensities are areas, averaged over directions and for a mole of the formula as it's written. A relative one has the largest as 100, and is null where symmetry forbids the line. Brackets give the direction of the field that is absorbed. Only the main shares of the kinetic energy are given.", "The remaining notes are on the crystal's structure and ground state.", "The gap in r²SCAN is typically 20 to 30% too narrow, by our tests."], "structure": {"cell": {"a": 8.738, "c": 24.357}, "sites": [["In", "6b", 0, 0, 0], ["Zr", "12c", 0, 0, 0.1506], ["P", "18e", 0.2858, 0, 0.25], ["O", "36f", 0.0261, 0.2005, 0.9019], ["O", "36f", 0.0491, 0.2122, 0.2002]], "relaxed_in": "r²SCAN", "starting_structure": "a guess, made by putting other elements into another crystal's structure, and relaxing or resizing it with learned potentials"}, "values": {"infrared_active_lines": 27, "strongest_line_cm-1": 999, "its_intensity_km_per_mol": 10626, "total_intensity_km_per_mol": 22460, "highest_polar_longitudinal_frequency_cm-1": 1219, "lines": [{"frequency_cm-1": 32, "symmetry": "Eu (⊥ c)", "relative_intensity": 0, "raman_active": false, "kinetic_energy": "In 96%"}, {"frequency_cm-1": 38, "symmetry": "A2u (∥ c)", "relative_intensity": 3, "raman_active": false, "kinetic_energy": "In 72%, O 21%"}, {"frequency_cm-1": 38, "symmetry": "Eu (⊥ c)", "relative_intensity": 0, "raman_active": false, "kinetic_energy": "In 83%"}, {"frequency_cm-1": 39, "symmetry": "A1u", "relative_intensity": null, "raman_active": false, "kinetic_energy": "In 95%"}, {"frequency_cm-1": 55, "symmetry": "A2g", "relative_intensity": null, "raman_active": false, "kinetic_energy": "O 97%", "motion": "turns PO₄ groups"}, {"frequency_cm-1": 70, "symmetry": "Eg", "relative_intensity": null, "raman_active": true, "kinetic_energy": "O 91%", "motion": "turns PO₄ groups"}, {"frequency_cm-1": 106, "symmetry": "Eu (⊥ c)", "relative_intensity": 0, "raman_active": false, "kinetic_energy": "O 87%", "motion": "turns PO₄ groups"}, {"frequency_cm-1": 117, "symmetry": "Eg", "relative_intensity": null, "raman_active": true, "kinetic_energy": "O 75%"}, {"frequency_cm-1": 123, "symmetry": "A1g", "relative_intensity": null, "raman_active": true, "kinetic_energy": "O 57%, Zr 41%", "motion": "turns PO₄ groups"}, {"frequency_cm-1": 126, "symmetry": "Eg", "relative_intensity": null, "raman_active": true, "kinetic_energy": "Zr 46%, O 44%"}, {"frequency_cm-1": 129, "symmetry": "A2u (∥ c)", "relative_intensity": 0, "raman_active": false, "kinetic_energy": "O 88%", "motion": "turns PO₄ groups"}, {"frequency_cm-1": 139, "symmetry": "A1u", "relative_intensity": null, "raman_active": false, "kinetic_energy": "O 88%", "motion": "turns PO₄ groups"}, {"frequency_cm-1": 142, "symmetry": "A2u (∥ c)", "relative_intensity": 0, "raman_active": false, "kinetic_energy": "O 70%, P 20%", "motion": "shifts PO₄ groups"}, {"frequency_cm-1": 144, "symmetry": "Eu (⊥ c)", "relative_intensity": 0, "raman_active": false, "kinetic_energy": "O 52%, Zr 30%, P 18%"}, {"frequency_cm-1": 146, "symmetry": "A1g", "relative_intensity": null, "raman_active": true, "kinetic_energy": "O 60%, P 22%, Zr 18%"}, {"frequency_cm-1": 152, "symmetry": "A2g", "relative_intensity": null, "raman_active": false, "kinetic_energy": "O 41%, P 30%, Zr 29%", "motion": "shifts PO₄ groups"}, {"frequency_cm-1": 153, "symmetry": "Eg", "relative_intensity": null, "raman_active": true, "kinetic_energy": "O 65%, P 21%", "motion": "shifts PO₄ groups"}, {"frequency_cm-1": 172, "symmetry": "Eg", "relative_intensity": null, "raman_active": true, "kinetic_energy": "O 76%, Zr 16%", "motion": "turns PO₄ groups"}, {"frequency_cm-1": 186, "symmetry": "A2g", "relative_intensity": null, "raman_active": false, "kinetic_energy": "O 84%", "motion": "turns PO₄ groups"}, {"frequency_cm-1": 196, "symmetry": "Eu (⊥ c)", "relative_intensity": 3, "raman_active": false, "kinetic_energy": "O 79%, Zr 17%", "motion": "turns PO₄ groups"}, {"frequency_cm-1": 204, "symmetry": "Eu (⊥ c)", "relative_intensity": 0, "raman_active": false, "kinetic_energy": "O 96%", "motion": "turns PO₄ groups"}, {"frequency_cm-1": 230, "symmetry": "A2u (∥ c)", "relative_intensity": 1, "raman_active": false, "kinetic_energy": "O 83%, Zr 15%", "motion": "turns PO₄ groups"}, {"frequency_cm-1": 232, "symmetry": "A2g", "relative_intensity": null, "raman_active": false, "kinetic_energy": "Zr 53%, O 43%"}, {"frequency_cm-1": 235, "symmetry": "Eu (⊥ c)", "relative_intensity": 2, "raman_active": false, "kinetic_energy": "Zr 59%, O 38%"}, {"frequency_cm-1": 257, "symmetry": "Eg", "relative_intensity": null, "raman_active": true, "kinetic_energy": "Zr 52%, O 45%"}, {"frequency_cm-1": 266, "symmetry": "A1u", "relative_intensity": null, "raman_active": false, "kinetic_energy": "Zr 60%, O 35%"}, {"frequency_cm-1": 281, "symmetry": "Eu (⊥ c)", "relative_intensity": 0, "raman_active": false, "kinetic_energy": "O 84%", "motion": "shifts PO₄ groups"}, {"frequency_cm-1": 285, "symmetry": "Eg", "relative_intensity": null, "raman_active": true, "kinetic_energy": "O 73%, Zr 18%"}, {"frequency_cm-1": 288, "symmetry": "A1g", "relative_intensity": null, "raman_active": true, "kinetic_energy": "O 66%, Zr 32%"}, {"frequency_cm-1": 292, "symmetry": "A2u (∥ c)", "relative_intensity": 20, "raman_active": false, "kinetic_energy": "O 64%, Zr 34%", "motion": "stretches Zr–O"}, {"frequency_cm-1": 297, "symmetry": "A1u", "relative_intensity": null, "raman_active": false, "kinetic_energy": "O 68%, Zr 21%"}, {"frequency_cm-1": 297, "symmetry": "Eu (⊥ c)", "relative_intensity": 25, "raman_active": false, "kinetic_energy": "O 62%, Zr 34%"}, {"frequency_cm-1": 307, "symmetry": "Eg", "relative_intensity": null, "raman_active": true, "kinetic_energy": "O 69%, Zr 23%", "motion": "stretches Zr–O"}, {"frequency_cm-1": 358, "symmetry": "A2g", "relative_intensity": null, "raman_active": false, "kinetic_energy": "O 81%, P 18%", "motion": "shifts PO₄ groups"}, {"frequency_cm-1": 371, "symmetry": "Eu (⊥ c)", "relative_intensity": 1, "raman_active": false, "kinetic_energy": "O 99%", "motion": "bends PO₄ groups"}, {"frequency_cm-1": 395, "symmetry": "Eg", "relative_intensity": null, "raman_active": true, "kinetic_energy": "O 95%", "motion": "bends PO₄ groups"}, {"frequency_cm-1": 403, "symmetry": "Eu (⊥ c)", "relative_intensity": 2, "raman_active": false, "kinetic_energy": "O 98%", "motion": "bends PO₄ groups"}, {"frequency_cm-1": 409, "symmetry": "A1u", "relative_intensity": null, "raman_active": false, "kinetic_energy": "O 87%", "motion": "bends PO₄ groups"}, {"frequency_cm-1": 413, "symmetry": "A1g", "relative_intensity": null, "raman_active": true, "kinetic_energy": "O 98%", "motion": "bends PO₄ groups"}, {"frequency_cm-1": 425, "symmetry": "Eg", "relative_intensity": null, "raman_active": true, "kinetic_energy": "O 98%", "motion": "bends PO₄ groups"}, {"frequency_cm-1": 429, "symmetry": "A1g", "relative_intensity": null, "raman_active": true, "kinetic_energy": "O 97%", "motion": "bends PO₄ groups"}, {"frequency_cm-1": 430, "symmetry": "A1u", "relative_intensity": null, "raman_active": false, "kinetic_energy": "O 95%", "motion": "bends PO₄ groups"}, {"frequency_cm-1": 547, "symmetry": "Eu (⊥ c)", "relative_intensity": 0, "raman_active": false, "kinetic_energy": "O 56%, P 43%", "motion": "bends PO₄ groups"}, {"frequency_cm-1": 548, "symmetry": "Eg", "relative_intensity": null, "raman_active": true, "kinetic_energy": "O 58%, P 42%", "motion": "bends PO₄ groups"}, {"frequency_cm-1": 553, "symmetry": "A2u (∥ c)", "relative_intensity": 0, "raman_active": false, "kinetic_energy": "O 52%, P 41%", "motion": "bends PO₄ groups"}, {"frequency_cm-1": 556, "symmetry": "Eu (⊥ c)", "relative_intensity": 0, "raman_active": false, "kinetic_energy": "O 57%, P 38%", "motion": "bends PO₄ groups"}, {"frequency_cm-1": 560, "symmetry": "A2g", "relative_intensity": null, "raman_active": false, "kinetic_energy": "O 60%, P 39%", "motion": "bends PO₄ groups"}, {"frequency_cm-1": 565, "symmetry": "A1u", "relative_intensity": null, "raman_active": false, "kinetic_energy": "O 59%, P 41%", "motion": "bends PO₄ groups"}, {"frequency_cm-1": 578, "symmetry": "Eg", "relative_intensity": null, "raman_active": true, "kinetic_energy": "O 62%, P 31%", "motion": "bends PO₄ groups"}, {"frequency_cm-1": 581, "symmetry": "A1g", "relative_intensity": null, "raman_active": true, "kinetic_energy": "O 62%, P 30%", "motion": "bends PO₄ groups"}, {"frequency_cm-1": 620, "symmetry": "A2u (∥ c)", "relative_intensity": 2, "raman_active": false, "kinetic_energy": "O 60%, P 40%", "motion": "bends PO₄ groups"}, {"frequency_cm-1": 623, "symmetry": "Eg", "relative_intensity": null, "raman_active": true, "kinetic_energy": "O 65%, P 33%", "motion": "bends PO₄ groups"}, {"frequency_cm-1": 626, "symmetry": "Eu (⊥ c)", "relative_intensity": 2, "raman_active": false, "kinetic_energy": "O 67%, P 29%", "motion": "bends PO₄ groups"}, {"frequency_cm-1": 647, "symmetry": "A2g", "relative_intensity": null, "raman_active": false, "kinetic_energy": "O 69%, P 25%", "motion": "bends PO₄ groups"}, {"frequency_cm-1": 999, "symmetry": "Eu (⊥ c)", "relative_intensity": 100, "raman_active": false, "kinetic_energy": "O 61%, P 39%", "motion": "stretches P–O antisymmetrically"}, {"frequency_cm-1": 1005, "symmetry": "Eu (⊥ c)", "relative_intensity": 3, "raman_active": false, "kinetic_energy": "O 62%, P 38%", "motion": "stretches P–O antisymmetrically"}, {"frequency_cm-1": 1006, "symmetry": "Eg", "relative_intensity": null, "raman_active": true, "kinetic_energy": "O 62%, P 38%", "motion": "stretches P–O antisymmetrically"}, {"frequency_cm-1": 1011, "symmetry": "Eg", "relative_intensity": null, "raman_active": true, "kinetic_energy": "O 62%, P 38%", "motion": "stretches P–O antisymmetrically"}, {"frequency_cm-1": 1015, "symmetry": "A1g", "relative_intensity": null, "raman_active": true, "kinetic_energy": "O 59%, P 41%", "motion": "stretches P–O antisymmetrically"}, {"frequency_cm-1": 1017, "symmetry": "A2u (∥ c)", "relative_intensity": 39, "raman_active": false, "kinetic_energy": "O 60%, P 39%", "motion": "stretches P–O antisymmetrically"}, {"frequency_cm-1": 1024, "symmetry": "Eg", "relative_intensity": null, "raman_active": true, "kinetic_energy": "O 67%, P 33%", "motion": "stretches P–O antisymmetrically"}, {"frequency_cm-1": 1026, "symmetry": "A2g", "relative_intensity": null, "raman_active": false, "kinetic_energy": "O 59%, P 40%", "motion": "stretches P–O antisymmetrically"}, {"frequency_cm-1": 1029, "symmetry": "Eu (⊥ c)", "relative_intensity": 0, "raman_active": false, "kinetic_energy": "O 64%, P 36%", "motion": "stretches P–O antisymmetrically"}, {"frequency_cm-1": 1049, "symmetry": "Eu (⊥ c)", "relative_intensity": 0, "raman_active": false, "kinetic_energy": "O 97%", "motion": "stretches P–O symmetrically"}, {"frequency_cm-1": 1051, "symmetry": "Eg", "relative_intensity": null, "raman_active": true, "kinetic_energy": "O 93%", "motion": "stretches P–O"}, {"frequency_cm-1": 1052, "symmetry": "A1u", "relative_intensity": null, "raman_active": false, "kinetic_energy": "O 98%", "motion": "stretches P–O symmetrically"}, {"frequency_cm-1": 1076, "symmetry": "A1g", "relative_intensity": null, "raman_active": true, "kinetic_energy": "O 100%", "motion": "stretches P–O symmetrically"}, {"frequency_cm-1": 1181, "symmetry": "A2u (∥ c)", "relative_intensity": 6, "raman_active": false, "kinetic_energy": "O 68%, P 32%", "motion": "stretches P–O antisymmetrically"}, {"frequency_cm-1": 1190, "symmetry": "A1u", "relative_intensity": null, "raman_active": false, "kinetic_energy": "O 67%, P 33%", "motion": "stretches P–O antisymmetrically"}, {"frequency_cm-1": 1213, "symmetry": "A2g", "relative_intensity": null, "raman_active": false, "kinetic_energy": "O 65%, P 35%", "motion": "stretches P–O antisymmetrically"}]}, "ground_state": {"method": "r²SCAN", "program": "dft", "energy_above_hull_meV_per_atom": 0, "magnetic_order": "none"}, "notes_on_the_results": {"notes": ["The Born charges, as means over directions and each element's atoms, are 1.91 for In, 5.70 for Zr, 4.45 for P and −2.22 for O. A line's dipole needn't follow from the mean Born charges, since their principal values run from 1.43 to 2.86 for In and from −4.10 to −1.06 for O."]}, "run_times": {"this_property": ["r²SCAN DFPT Γ-point phonons, permittivity and Born charges with their ground state (36 atoms, 25 k-points, further k-points of its own for the field's response): 78 s on 16 vCPUs (AMD EPYC)."]}}